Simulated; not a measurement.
{"formula": "Mn2Al5Ge5", "space_group": "Cmcm", "property": "Bader charges", "method": {"name": "r²SCAN, with Bader's analysis of the density", "program": "our DFT code", "known_error": "In our tests on over 100 crystals, our DFT code's and VASP's mean charges of an element differed by 0.01 e in the median, and by about 0.3 e at most, in perchlorates, where our DFT code's match a calculation with all the electrons."}, "notes": ["Sites are numbered by element in the order of the structure's list, and are given only where an element's atoms differ by 0.05 e or more.", "A Bader charge is not an oxidation state: in a salt it's usually smaller, and in an alloy it also counts how the atoms share the space.", "Our own script averages the atoms' charges, and gives any maximum of the density on a bond between two like atoms of a non-metal or metalloid to those atoms.", "Electrons between the atoms, as in an electride, count as an atom's unless the density has a maximum there.", "The remaining notes are on the crystal's structure and ground state.", "r²SCAN can give a metal moments that are too large, or that the real one lacks, and can choose the wrong order."], "structure": {"cell": {"a": 5.402, "b": 12.721, "c": 11.461}, "sites": [["Mn", "8g", 0.2499, 0.1035, 0.25], ["Al", "4c", 0, 0.2831, 0.25], ["Al", "8f", 0, 0.0458, 0.6279], ["Al", "8f", 0, 0.3333, 0.5502], ["Ge", "4c", 0, 0.7768, 0.25], ["Ge", "8f", 0, 0.1565, 0.0601], ["Ge", "8f", 0, 0.4617, 0.1316]], "relaxed_in": "r²SCAN", "starting_structure": "a guess, made by putting other elements into another crystal's structure, and relaxing or resizing it with learned potentials"}, "values": {"mean_charges_e": {"Mn": 0.16, "Al": 1.45, "Ge": -1.52}, "charges_of_unlike_sites_e": {"Al1": 1.4, "Al2": 1.41, "Al3": 1.52, "Ge1": -1.66, "Ge2": -1.69, "Ge3": -1.27}, "mean_basin_volumes_Å3": {"Mn": 12.6, "Al": 9.4, "Ge": 24.9}}, "ground_state": {"method": "r²SCAN", "program": "our DFT code", "energy_above_hull_meV_per_atom": 115, "magnetic_order": "antiferromagnetic"}, "run_times": {"this_property": ["Our DFT code, r²SCAN single point with Bader charges (48 atoms, 120 k-points, spin-polarised): 2.4 min on 16 vCPUs (AMD EPYC)."]}}